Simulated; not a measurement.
{"subject": "Diffusion of O as an interstitial along the coincidence interface of Al-terminated θ-CuAl2(001) with two sheets of graphene", "series": ["Interstitials diffusing along the coincidence interface of Al-terminated θ-CuAl2(001) with two sheets of graphene, in which the moving element changes", "Diffusion of O as an interstitial along interfaces of CuAl2 (θ phase), in which the liner or cap changes"], "method": "Plane-wave PAW r²SCAN+rVV10, at a cutoff of 540 eV, with no spin–orbit coupling, zero-point energy, tunnelling or entropy. The periodic cell has 170 sites and one defect, 8.5 Å from its images. Its size is fixed, as are the atoms at its second interface, 13.3 Å away through the CuAl2 and 6.4 Å on the other side. The sheets were kept from sliding as a whole. The perfect crystal's cell has 96 sites, and meshes that are about as dense. A learned potential proposed the defect's forms and the hops between them, some of several atoms at once, from 4.5 Å into the CuAl2, where heights are negative, to 1.0 Å beyond the interface. The guest wasn't tried on the sites of the C or inside that, where it may lie lower. An optimiser of ours then relaxed on r²SCAN+rVV10's forces the forms that might be lowest, and the forms and saddles of the lowest routes, aiming at 0.03 eV/Å, on 5 k-points and with a Gaussian smearing of 0.25 eV. Those runs had no spin. Hops in which atoms pass from site to site in a ring round the cell, or that take an antisite about half its width from the rest of the defect, were left out. Each relaxed hop was traced from end to end, in steps that move no atom by more than about 1 Å, so a short one may have no points but its ends and its top. No frequencies were calculated. Each energy is a single point on 27 k-points, with a search for lower electronic states, extrapolated from a smearing of 0.15 eV. There the program solves a few k-points and interpolates to the rest, and the search's trials take a coarser mesh. The other methods are such single points on r²SCAN+rVV10's deciding structures, on 27 k-points, scaled to their own volume of CuAl2: rev-vdW-DF2 (510 eV, lengths × 1.0121) and RPBE+D4 (510 eV, lengths × 0.9952). Lengths, charges and moments are r²SCAN+rVV10's. A route is a chain of hops that carries O on without end, at least partly along the named direction, and its migration barrier is its highest point over that defect's lowest form. Each migration barrier counts from the lowest state in its own cell, so where the interface binds the mover it can have a higher one than the crystal and still carry more.", "known_errors": "In random cases without a gap, a second search, twice as hard and on another potential, changed the easiest direction's value by 0.03 eV on average (2% of the mean value), and by over 0.1 eV in 4 of 32, and the other direction's by 0.02 eV on average (1% of the mean value), and by over 0.1 eV in 3 of 32. In tests, mostly of metals' grain boundaries, a new search in a cell of about twice the area changed the easiest direction's value by 0.15 eV on average (8% of the mean value), and by over 0.1 eV in 7 of 12, and the other direction's by 0.13 eV on average (6% of the mean value), and by over 0.1 eV in 3 of 11. One ordered boundary or interface at 0 K isn't a real one, which is more disordered and has many routes.", "lab_check": "This sort missed its lab check, of activation energies along wires' interfaces. Differences between liners or caps were off by 0.39 eV, or 128% of their measured size. Real liners and caps are often amorphous, and ours are crystals.", "clean_interface": {"method": "r²SCAN+rVV10", "surface_cells_of_wire_and_partner": [3, 20], "angle_between_their_shortest_lattice_vectors_deg": 15.0, "wire_strain_percent": 0, "partner_principal_strains_percent": [3.5, -0.4], "wire_thickness_A": 13.3, "partner_thickness_A": 6.5, "wire_atoms_in_a_full_layer": 18, "wire_atoms_added_at_the_interface": 0, "wires_outer_layers": [{"atoms": 12, "spacing_from_the_partners_first_layer_A": 3.49}, {"atoms": 6, "spacing_from_the_partners_first_layer_A": 4.45}], "pairs_across_the_interface": {"Al-C": {"shortest_A": 3.5}, "Cu-C": {"shortest_A": 4.48}}, "work_of_separation_J_m2": 0.35, "work_of_parting_one_layer_within_the_wire_J_m2": 2.4, "found_by": "learned potentials' searches over translations and the number of the wire's formula units, with the lowest forms relaxed in r²SCAN+rVV10. The orientation and termination were chosen, and the interface was kept sharp."}, "doubts": ["Some of these results are doubtful; see the notes after them."], "in_the_perfect_crystal": [{"defect": "O as an interstitial", "searched": {"PET-MAD": {"starts": 27, "forms": 2, "paths": 24}, "r²SCAN+rVV10": {"forms": 1, "paths": 1}}, "forms": [{"form": "A", "O": {"neighbours_A": {"Al": [1.91, 1.91, 1.91, 1.91]}, "next_atom_beyond_those_A": 3.06, "Voronoi_volume_A3": 10.5}, "over_the_lowest_form_eV": {"r²SCAN+rVV10": 0.0}}], "main_hops": [{"hop": 1, "between_forms": ["A", "A"], "atoms_that_move_A": [["O", 2.4]], "O_at_the_top": {"neighbours_A": {"Al": [1.77, 1.77, 1.98]}, "next_atom_beyond_those_A": 2.64, "Voronoi_volume_A3": 10.8, "Bader_charge_e": -1.82}, "top_over_its_two_ends_eV": {"r²SCAN+rVV10": [1.38, 1.38]}, "top_over_the_lowest_form_eV": {"r²SCAN+rVV10": 1.38}}], "lowest_route_in_any_direction": {"hops_in_a_repeat": 2, "repeat_A": 4.79, "highest_hop": 1, "migration_barrier_eV": {"r²SCAN+rVV10": 1.38, "rev-vdW-DF2": 1.08, "RPBE+D4": 1.31}}}], "at_the_interface": [{"defect": "O as an interstitial", "searched": {"PET-MAD": {"starts": 191, "forms": 43, "paths": 321}, "r²SCAN+rVV10": {"forms": 20, "paths": 25, "further_tops_looked_at": 20}}, "forms": [{"form": "A", "O": {"height_A": -0.9, "neighbours_A": {"Al": [1.82, 1.82, 1.94]}, "next_atom_beyond_those_A": 2.75, "Voronoi_volume_A3": 13.6}, "over_the_lowest_form_eV": {"r²SCAN+rVV10": 0.0}}, {"form": "B", "O": {"height_A": -0.89, "neighbours_A": {"Al": [1.81, 1.81, 1.94]}, "next_atom_beyond_those_A": 2.88, "Voronoi_volume_A3": 13.3}, "over_the_lowest_form_eV": {"r²SCAN+rVV10": 0.03}}, {"form": "C", "O": {"height_A": -0.89, "neighbours_A": {"Al": [1.81, 1.81, 1.94]}, "next_atom_beyond_those_A": 2.84, "Voronoi_volume_A3": 13.5}, "over_the_lowest_form_eV": {"r²SCAN+rVV10": 0.03}}, {"form": "D", "O": {"height_A": -0.89, "neighbours_A": {"Al": [1.81, 1.81, 1.95]}, "next_atom_beyond_those_A": 2.81, "Voronoi_volume_A3": 13.4}, "over_the_lowest_form_eV": {"r²SCAN+rVV10": 0.08}}, {"form": "E", "O": {"height_A": -1.07, "neighbours_A": {"Al": [1.78, 1.78], "Cu": [2.07]}, "next_atom_beyond_those_A": 3.07, "Voronoi_volume_A3": 14.3}, "over_the_lowest_form_eV": {"r²SCAN+rVV10": 1.18}}, {"form": "F", "O": {"height_A": -1.05, "neighbours_A": {"Al": [1.77, 1.77], "Cu": [2.1]}, "next_atom_beyond_those_A": 2.94, "Voronoi_volume_A3": 14.7}, "over_the_lowest_form_eV": {"r²SCAN+rVV10": 1.2}}, {"form": "G", "O": {"height_A": -1.07, "neighbours_A": {"Al": [1.77, 1.77], "Cu": [2.09]}, "next_atom_beyond_those_A": 2.95, "Voronoi_volume_A3": 14.6}, "over_the_lowest_form_eV": {"r²SCAN+rVV10": 1.22}}, {"form": "H", "O": {"height_A": -1.07, "neighbours_A": {"Al": [1.78, 1.78], "Cu": [2.07]}, "next_atom_beyond_those_A": 2.97, "Voronoi_volume_A3": 14.5}, "over_the_lowest_form_eV": {"r²SCAN+rVV10": 1.25}}], "main_hops": [{"hop": 1, "between_forms": ["E", "C"], "atoms_that_move_A": [["O", 1.52]], "O_at_the_top": {"height_A": -0.79, "neighbours_A": {"Al": [1.74, 1.76]}, "next_atom_beyond_those_A": 2.59, "Voronoi_volume_A3": 14.8}, "top_over_its_two_ends_eV": {"r²SCAN+rVV10": [0.21, 1.36]}, "top_over_the_lowest_form_eV": {"r²SCAN+rVV10": 1.39}}, {"hop": 2, "between_forms": ["H", "B"], "atoms_that_move_A": [["O", 1.49]], "O_at_the_top": {"height_A": -0.8, "neighbours_A": {"Al": [1.74, 1.76]}, "next_atom_beyond_those_A": 2.57, "Voronoi_volume_A3": 15.0}, "top_over_its_two_ends_eV": {"r²SCAN+rVV10": [0.17, 1.39]}, "top_over_the_lowest_form_eV": {"r²SCAN+rVV10": 1.42}}, {"hop": 3, "between_forms": ["H", "G"], "atoms_that_move_A": [["O", 1.53]], "O_at_the_top": {"height_A": -1.02, "neighbours_A": {"Al": [1.81, 1.96, 2.18], "Cu": [2.13]}, "next_atom_beyond_those_A": 3.08, "Voronoi_volume_A3": 12.6}, "top_over_its_two_ends_eV": {"r²SCAN+rVV10": [0.58, 0.61]}, "top_over_the_lowest_form_eV": {"r²SCAN+rVV10": 1.83}}, {"hop": 4, "between_forms": ["F", "E"], "atoms_that_move_A": [["O", 1.54]], "O_at_the_top": {"height_A": -1.01, "neighbours_A": {"Al": [1.81, 1.98, 2.17], "Cu": [2.14]}, "next_atom_beyond_those_A": 2.95, "Voronoi_volume_A3": 12.9}, "top_over_its_two_ends_eV": {"r²SCAN+rVV10": [0.66, 0.68]}, "top_over_the_lowest_form_eV": {"r²SCAN+rVV10": 1.86}}], "lowest_route_along_[010]": {"hops_in_a_repeat": 8, "repeat_A": {"[010]": 5.99, "[-100]": 5.99}, "highest_hop": 4, "migration_barrier_eV": {"r²SCAN+rVV10": 1.86, "rev-vdW-DF2": 1.57, "RPBE+D4": 1.64}}, "lowest_route_along_[-100]": {"hops_in_a_repeat": 8, "repeat_A": {"[010]": 5.99, "[-100]": 5.99}, "highest_hop": 4, "migration_barrier_eV": {"r²SCAN+rVV10": 1.86, "rev-vdW-DF2": 1.57, "RPBE+D4": 1.64}}}], "result": {"in the perfect crystal": {"migration_barrier_eV": {"r²SCAN+rVV10": 1.38, "rev-vdW-DF2": 1.08, "RPBE+D4": 1.31}}, "along [010]": {"migration_barrier_eV": {"r²SCAN+rVV10": 1.86, "rev-vdW-DF2": 1.57, "RPBE+D4": 1.64}}, "along [-100]": {"migration_barrier_eV": {"r²SCAN+rVV10": 1.86, "rev-vdW-DF2": 1.57, "RPBE+D4": 1.64}}, "segregation_energy_eV_negative_if_bound": {"r²SCAN+rVV10": -0.52, "rev-vdW-DF2": -0.41, "RPBE+D4": -0.64}, "easiest_top_over_the_lowest_state_in_the_perfect_crystal_eV": {"r²SCAN+rVV10": 1.34, "rev-vdW-DF2": 1.15, "RPBE+D4": 1.0}, "easiest_direction_less_the_perfect_crystal_eV": {"r²SCAN+rVV10": 0.47, "rev-vdW-DF2": 0.49, "RPBE+D4": 0.33}, "agreement": "The methods agree on the sign. In r²SCAN+rVV10, rev-vdW-DF2 and RPBE+D4 the migration barrier is higher along the interface. They span 0.16 eV, or 33% of the largest.", "with_the_segregation_energy_counted": {"about": "That difference plus the segregation energy is the change in the activation energy of the flux that this defect carries, while it's dilute and in equilibrium with the perfect crystal. A strongly bound one soon fills its sites, and then gains less. Another defect may carry more.", "easiest_direction_less_the_perfect_crystal_eV": {"r²SCAN+rVV10": -0.04, "rev-vdW-DF2": 0.07, "RPBE+D4": -0.31}, "agreement": "The methods disagree on the sign. In RPBE+D4 that flux has a lower activation energy along the interface. In rev-vdW-DF2 that flux has a higher activation energy along the interface. In r²SCAN+rVV10 the difference is within 0.05 eV of zero. They span 0.38 eV, or 123% of the largest."}, "log10_rates": {"about": "The common logarithm of (kT/h) exp(−E/kT), per second, with that migration barrier as E. The prefactor is assumed, and entropies and correlation are left out, so it may be off by a few powers of ten. It's for a defect that is already there.", "at_100_C": {"easiest direction": {"r²SCAN+rVV10": -12.2, "rev-vdW-DF2": -8.3, "RPBE+D4": -9.3, "spread": 3.9}, "perfect crystal": {"r²SCAN+rVV10": -5.7, "rev-vdW-DF2": -1.7, "RPBE+D4": -4.8, "spread": 4.0}}, "at_400_C": {"easiest direction": {"r²SCAN+rVV10": -0.8, "rev-vdW-DF2": 1.4, "RPBE+D4": 0.9, "spread": 2.2}, "perfect crystal": {"r²SCAN+rVV10": 2.8, "rev-vdW-DF2": 5.1, "RPBE+D4": 3.3, "spread": 2.3}}}}, "structures": {"of": "O as an interstitial, at the interface, relaxed in r²SCAN+rVV10", "cell_A": [[5.9905, 5.9905, 0.0], [-11.981, 5.9905, 0.0], [-0.4196, -0.4196, 19.7198]], "interface_at_z_A": 9.86, "symbols": "Cu Cu Cu Cu Cu Cu Al Al Al Al Al Al Al Al Al Al Al Al C C C C C C C C C C C C C C C C C C C C C C C C C C C C C C C C C C C C C C C C Cu Cu Cu Cu Cu Cu Al Al Al Al Al Al Al Al Al Al Al Al Cu Cu Cu Cu Cu Cu Al Al Al Al Al Al Al Al Al Al Al Al Cu Cu Cu Cu Cu Cu Al Al Al Al Al Al Al Al Al Al Al Al Cu Cu Cu Cu Cu Cu Al Al Al Al Al Al Al Al Al Al Al C C C C C C C C C C C C C C C C C C C C C C C C C C C C C C C C C C C C C C C C Al O", "lowest_form_A": [[-6.97, 6.8, 17.23], [-3.97, 9.79, 17.23], [-1.1, 0.68, 17.24], [1.9, 3.67, 17.24], [-0.97, 6.79, 17.23], [-3.96, 3.79, 17.23], [-6.03, 8.82, 18.49], [-7.94, 4.73, 18.48], [-3.03, 7.73, 18.48], [-10.98, 5.79, 18.49], [-0.11, 2.76, 18.49], [3.98, 4.66, 18.49], [-9.06, 7.68, 18.49], [1.02, 5.77, 18.49], [-6.03, 2.82, 18.48], [-1.94, 4.73, 18.49], [-3.09, 1.7, 18.49], [-4.93, 5.83, 18.48], [-3.65, 8.9, 14.98], [-4.06, 10.3, 15.0], [-5.46, 10.7, 14.94], [-11.84, 6.1, 14.95], [2.34, 5.91, 14.92], [1.93, 7.3, 14.92], [0.55, 7.71, 14.94], [-5.86, 3.11, 14.93], [-7.25, 3.51, 14.92], [-7.66, 4.9, 14.93], [-9.04, 5.32, 14.94], [-9.45, 6.7, 14.92], [-10.84, 7.1, 14.92], [0.73, 2.5, 14.94], [-1.26, 0.52, 15.0], [-1.66, 1.92, 14.94], [-3.06, 2.31, 14.94], [-3.46, 3.71, 14.98], [-4.86, 4.11, 14.96], [-5.25, 5.51, 14.93], [-6.65, 5.9, 14.96], [-7.05, 7.3, 14.98], [-8.45, 7.71, 14.94], [-8.84, 9.1, 14.94], [-0.66, 2.91, 14.92], [-1.06, 4.31, 14.92], [-2.45, 4.72, 14.94], [-2.86, 6.1, 14.93], [-4.25, 6.51, 14.92], [-4.66, 7.9, 14.93], [-6.04, 8.31, 14.94], [-6.45, 9.7, 14.92], [-7.85, 10.1, 14.92], [3.72, 5.5, 14.94], [1.74, 3.51, 15.0], [1.33, 4.91, 14.95], [-0.06, 5.3, 14.94], [-0.46, 6.7, 15.0], [-1.86, 7.11, 14.98], [-2.26, 8.5, 14.94], [-4.0, 9.76, 19.61], [-7.0, 6.77, 19.59], [1.95, 3.73, 19.63], [-1.04, 0.73, 19.63], [-3.99, 3.76, 19.59], [-1.0, 6.76, 19.61], [-8.64, 6.23, 1.09], [-4.53, 8.13, 1.09], [-5.63, 5.13, 1.07], [-7.55, 9.22, 1.1], [3.34, 6.2, 1.12], [1.43, 2.12, 1.12], [-5.65, 11.1, 1.12], [-1.54, 3.2, 1.1], [-2.63, 6.23, 1.09], [1.46, 8.12, 1.1], [0.34, 5.12, 1.12], [-1.53, 9.22, 1.1], [-6.59, 7.18, 2.26], [-3.59, 10.17, 2.29], [-0.6, 1.17, 2.32], [2.38, 4.17, 2.32], [-0.59, 7.17, 2.29], [-3.58, 4.17, 2.26], [-5.63, 9.23, 3.45], [-7.54, 5.13, 3.45], [-2.61, 8.15, 3.48], [-10.56, 6.2, 3.5], [0.37, 3.18, 3.52], [4.4, 5.14, 3.52], [-8.63, 8.14, 3.47], [1.43, 6.2, 3.5], [-5.63, 3.22, 3.45], [-1.53, 5.13, 3.45], [-2.63, 2.13, 3.47], [-4.55, 6.22, 3.42], [-3.59, 10.15, 4.7], [-6.59, 7.18, 4.62], [2.38, 4.17, 4.74], [-0.6, 1.16, 4.74], [-3.58, 4.17, 4.62], [-0.61, 7.18, 4.7], [-8.65, 6.23, 5.77], [-4.55, 8.1, 5.78], [-5.65, 5.11, 5.73], [-7.53, 9.23, 5.82], [3.36, 6.2, 5.92], [1.43, 2.14, 5.92], [-5.62, 11.1, 5.88], [-1.53, 3.23, 5.82], [-2.66, 6.21, 5.78], [-4.53, 2.11, 5.77], [0.34, 5.15, 5.88], [-1.55, 9.21, 5.88], [-6.6, 7.15, 7.01], [-3.56, 10.1, 7.18], [-0.58, 1.17, 7.22], [2.39, 4.19, 7.22], [-0.66, 7.2, 7.18], [-3.61, 4.16, 7.01], [-5.61, 9.1, 8.13], [-7.6, 5.22, 8.08], [-4.86, 5.9, 8.26], [-10.42, 6.24, 8.11], [0.22, 3.36, 8.1], [4.57, 4.99, 8.1], [-8.59, 8.09, 8.1], [1.47, 6.32, 8.11], [-5.53, 3.14, 8.1], [-1.67, 5.15, 8.13], [-2.67, 2.17, 8.1], [-3.58, 8.97, 11.64], [-8.57, 3.99, 11.66], [-5.38, 10.77, 11.63], [-10.36, 5.78, 11.63], [2.41, 5.98, 11.64], [-2.58, 0.99, 11.64], [0.61, 7.78, 11.65], [-4.38, 2.79, 11.66], [-7.18, 3.58, 11.68], [-6.17, 4.58, 11.71], [-8.97, 5.38, 11.65], [-7.97, 6.38, 11.66], [-10.77, 7.18, 11.64], [-9.77, 8.18, 11.64], [-1.18, 0.59, 11.64], [-0.18, 1.59, 11.64], [-2.98, 2.38, 11.65], [-1.98, 3.39, 11.64], [-4.78, 4.18, 11.69], [-3.78, 5.18, 11.66], [-6.58, 5.98, 11.69], [-5.57, 6.98, 11.66], [-8.37, 7.78, 11.65], [-7.37, 8.78, 11.64], [-0.59, 2.98, 11.64], [0.42, 3.99, 11.64], [-2.38, 4.78, 11.64], [-1.38, 5.78, 11.63], [-4.18, 6.58, 11.66], [-3.18, 7.58, 11.65], [-5.98, 8.37, 11.64], [-4.97, 9.38, 11.63], [-7.78, 10.17, 11.64], [-6.77, 11.18, 11.64], [1.81, 3.58, 11.64], [2.81, 4.59, 11.64], [0.01, 5.38, 11.63], [1.02, 6.38, 11.63], [-1.78, 7.18, 11.64], [-0.78, 8.18, 11.66], [-2.96, 7.81, 8.04], [-6.13, 4.62, 8.96]], "top_of_the_easiest_route_A": [[-6.97, 6.8, 17.23], [-3.97, 9.79, 17.23], [-1.1, 0.68, 17.24], [1.9, 3.67, 17.24], [-0.97, 6.79, 17.23], [-3.96, 3.79, 17.23], [-6.03, 8.82, 18.49], [-7.94, 4.73, 18.48], [-3.03, 7.73, 18.48], [-10.98, 5.79, 18.49], [-0.11, 2.76, 18.49], [3.98, 4.66, 18.49], [-9.06, 7.68, 18.49], [1.02, 5.77, 18.49], [-6.03, 2.82, 18.48], [-1.94, 4.73, 18.49], [-3.09, 1.7, 18.49], [-4.93, 5.83, 18.48], [-3.65, 8.9, 14.98], [-4.06, 10.3, 15.0], [-5.46, 10.7, 14.94], [-11.84, 6.1, 14.95], [2.34, 5.91, 14.92], [1.93, 7.3, 14.92], [0.55, 7.71, 14.94], [-5.86, 3.11, 14.93], [-7.25, 3.51, 14.92], [-7.66, 4.9, 14.93], [-9.04, 5.32, 14.94], [-9.45, 6.7, 14.92], [-10.84, 7.1, 14.92], [0.73, 2.5, 14.94], [-1.26, 0.52, 15.0], [-1.66, 1.92, 14.94], [-3.06, 2.31, 14.94], [-3.46, 3.71, 14.98], [-4.86, 4.11, 14.96], [-5.25, 5.51, 14.93], [-6.65, 5.9, 14.96], [-7.05, 7.3, 14.98], [-8.45, 7.71, 14.94], [-8.84, 9.1, 14.94], [-0.66, 2.91, 14.92], [-1.06, 4.31, 14.92], [-2.45, 4.72, 14.94], [-2.86, 6.1, 14.93], [-4.25, 6.51, 14.92], [-4.66, 7.9, 14.93], [-6.04, 8.31, 14.94], [-6.45, 9.7, 14.92], [-7.85, 10.1, 14.92], [3.72, 5.5, 14.94], [1.74, 3.51, 15.0], [1.33, 4.91, 14.95], [-0.06, 5.3, 14.94], [-0.46, 6.7, 15.0], [-1.86, 7.11, 14.98], [-2.26, 8.5, 14.94], [-3.99, 9.75, 19.6], [-6.99, 6.76, 19.6], [1.95, 3.73, 19.62], [-1.04, 0.73, 19.6], [-4.0, 3.77, 19.6], [-1.0, 6.76, 19.62], [-8.63, 6.23, 1.09], [-4.53, 8.12, 1.1], [-5.63, 5.13, 1.08], [-7.55, 9.22, 1.1], [3.32, 6.21, 1.1], [1.44, 2.12, 1.1], [-5.64, 11.1, 1.09], [-1.55, 3.22, 1.08], [-2.63, 6.23, 1.1], [1.45, 8.13, 1.1], [0.34, 5.12, 1.11], [-1.53, 9.22, 1.11], [-6.58, 7.17, 2.27], [-3.58, 10.17, 2.28], [-0.61, 1.17, 2.24], [2.39, 4.17, 2.3], [-0.59, 7.18, 2.31], [-3.59, 4.18, 2.28], [-5.62, 9.21, 3.46], [-7.54, 5.14, 3.47], [-2.62, 8.14, 3.49], [-10.53, 6.21, 3.44], [0.36, 3.22, 3.46], [4.41, 5.12, 3.47], [-8.62, 8.14, 3.48], [1.42, 6.2, 3.5], [-5.63, 3.21, 3.48], [-1.57, 5.16, 3.49], [-2.66, 2.14, 3.44], [-4.56, 6.22, 3.45], [-3.59, 10.17, 4.68], [-6.59, 7.18, 4.65], [2.38, 4.18, 4.73], [-0.59, 1.17, 4.57], [-3.62, 4.2, 4.66], [-0.6, 7.17, 4.73], [-8.65, 6.23, 5.8], [-4.58, 8.13, 5.86], [-5.68, 5.14, 5.81], [-7.59, 9.21, 5.84], [3.34, 6.19, 5.86], [1.45, 2.15, 5.84], [-5.67, 11.09, 5.78], [-1.53, 3.3, 5.73], [-2.65, 6.24, 5.89], [-4.54, 2.14, 5.85], [0.39, 5.15, 5.89], [-1.56, 9.21, 5.88], [-6.64, 7.21, 7.11], [-3.63, 10.15, 7.13], [-0.66, 1.25, 6.86], [2.4, 4.19, 7.26], [-0.6, 7.14, 7.23], [-3.62, 4.24, 7.09], [-5.84, 9.36, 8.04], [-7.57, 5.16, 8.12], [-4.62, 6.24, 8.12], [-10.46, 6.14, 8.21], [0.4, 2.86, 8.34], [4.57, 5.47, 8.36], [-8.72, 8.04, 8.1], [1.59, 6.34, 8.13], [-5.7, 3.33, 8.08], [-1.36, 4.87, 8.04], [-2.66, 2.27, 8.04], [-3.58, 8.98, 11.64], [-8.56, 3.99, 11.64], [-5.38, 10.78, 11.65], [-10.36, 5.79, 11.65], [2.41, 5.98, 11.65], [-2.57, 0.99, 11.66], [0.62, 7.78, 11.63], [-4.37, 2.79, 11.63], [-7.17, 3.58, 11.64], [-6.17, 4.59, 11.65], [-8.97, 5.38, 11.64], [-7.96, 6.38, 11.64], [-10.77, 7.18, 11.67], [-9.76, 8.18, 11.66], [-1.18, 0.59, 11.68], [-0.18, 1.59, 11.69], [-2.98, 2.39, 11.65], [-1.98, 3.39, 11.65], [-4.78, 4.18, 11.64], [-3.77, 5.19, 11.64], [-6.57, 5.98, 11.64], [-5.57, 6.98, 11.64], [-8.37, 7.78, 11.64], [-7.37, 8.78, 11.64], [-0.58, 2.98, 11.67], [0.42, 3.99, 11.66], [-2.38, 4.78, 11.64], [-1.38, 5.79, 11.63], [-4.18, 6.58, 11.64], [-3.17, 7.58, 11.64], [-5.98, 8.38, 11.63], [-4.97, 9.38, 11.63], [-7.77, 10.18, 11.65], [-6.77, 11.18, 11.66], [1.81, 3.59, 11.66], [2.82, 4.59, 11.65], [0.02, 5.38, 11.63], [1.02, 6.39, 11.63], [-1.78, 7.18, 11.63], [-0.78, 8.18, 11.63], [-2.76, 8.04, 8.1], [-12.02, 6.79, 8.85]]}, "notes_on_the_results": {"doubts": ["For O as an interstitial, at the interface: in RPBE+D4, the program warns that its dispersion energy in the cell without the defect may not compare with other structures'.", "For O as an interstitial, at the interface: in RPBE+D4, the program warns that its dispersion energy at its lowest form may not compare with other structures'.", "For O as an interstitial, at the interface: in RPBE+D4, the program warns that its dispersion energy at its highest point along [010] may not compare with other structures'.", "For O as an interstitial, at the interface: in RPBE+D4, the program warns that its dispersion energy at its highest point along [-100] may not compare with other structures'."]}, "run_times": ["r²SCAN+rVV10 stresses of the perfect crystal, for its lattice, in the DFT code (6 atoms): 122 s on 16 vCPUs (AMD EPYC).", "search for forms and paths on the learned potential PET-MAD (171 atoms): 7,416 s on 16 vCPUs (AMD EPYC).", "r²SCAN+rVV10 relaxations of forms, paths and saddles in the DFT code, 17 runs (171 atoms): 23 to 169 s each on one H100.", "force constants on the learned potential PET-MAD, from which DFT's optimiser starts, 14 runs (171 atoms): 67 to 211 s each on 8 vCPUs (AMD EPYC, Intel Xeon).", "search for forms and paths on the learned potential PET-MAD, 16 runs (97 to 171 atoms): 2 to 2,377 s each on 8 vCPUs (AMD EPYC, Intel Xeon).", "r²SCAN+rVV10 single point, with a search for lower electronic states, in the DFT code, 12 runs (171 atoms): 38 to 54 s each on one H100.", "rev-vdW-DF2 stresses of the perfect crystal, for its lattice, in the DFT code (6 atoms): 88 s on 16 vCPUs (AMD EPYC).", "rev-vdW-DF2 single point, with a search for lower electronic states, in the DFT code, 4 runs (171 atoms): 24 to 31 s each on one H100.", "RPBE+D4 stresses of the perfect crystal, for its lattice, in the DFT code (6 atoms): 64 s on 16 vCPUs (AMD EPYC).", "RPBE+D4 single point, with a search for lower electronic states, in the DFT code, 4 runs (171 atoms): 23 to 30 s each on one H100.", "r²SCAN+rVV10 single point, with a search for lower electronic states, in the DFT code (170 atoms): 467 s on 16 vCPUs (AMD EPYC).", "rev-vdW-DF2 single point, with a search for lower electronic states, in the DFT code (170 atoms): 448 s on 16 vCPUs (Intel Xeon 6975P-C).", "RPBE+D4 single point, with a search for lower electronic states, in the DFT code (170 atoms): 218 s on 16 vCPUs (AMD EPYC).", "r²SCAN+rVV10 relaxations of forms, paths and saddles in the DFT code, 2 runs (97 atoms): 284 to 847 s each on 8 vCPUs (AMD EPYC 9755, Intel Xeon 6975P-C).", "r²SCAN+rVV10 single point, with a search for lower electronic states, in the DFT code, 3 runs (96 to 97 atoms): 543 to 597 s each on 8 vCPUs (AMD EPYC 9755, Intel Xeon 6975P-C).", "rev-vdW-DF2 single point, with a search for lower electronic states, in the DFT code, 3 runs (96 to 97 atoms): 334 to 366 s each on 8 vCPUs (AMD EPYC 9755).", "RPBE+D4 single point, with a search for lower electronic states, in the DFT code, 3 runs (96 to 97 atoms): 256 to 350 s each on 8 vCPUs (AMD EPYC 9755, Intel Xeon 6975P-C)."]}